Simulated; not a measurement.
{"formula": "Na8ZrSi6O18", "space_group": "R-3m", "property": "Bader charges", "method": {"name": "r²SCAN, with Bader's analysis of the density", "program": "our DFT code", "known_error": "In our tests on over 100 crystals, our DFT code's and VASP's mean charges of an element differed by 0.01 e in the median, and by about 0.3 e at most, in perchlorates, where our DFT code's match a calculation with all the electrons."}, "notes": ["Sites are numbered by element in the order of the structure's list, and are given only where an element's atoms differ by 0.05 e or more.", "A Bader charge is not an oxidation state: in a salt it's usually smaller, and in an alloy it also counts how the atoms share the space.", "Our own script averages the atoms' charges, and gives any maximum of the density on a bond between two like atoms of a non-metal or metalloid to those atoms.", "The remaining notes are on the crystal's structure and ground state.", "The gap in r²SCAN is typically 20 to 30% too narrow, by our tests."], "values": {"mean_charges_e": {"Na": 0.89, "Zr": 2.77, "Si": 3.32, "O": -1.66}, "charges_of_unlike_sites_e": {"O1": -1.72, "O2": -1.59, "O3": -1.66}, "mean_basin_volumes_Å3": {"Na": 8.4, "Zr": 9.9, "Si": 2.8, "O": 17.2}}, "structure": {"cell": {"a": 10.298, "c": 13.2}, "sites": [["Na", "6c", 0, 0, 0.2452], ["Na", "9d", 0.5, 0, 0.5], ["Na", "9e", 0.5, 0, 0], ["Zr", "3a", 0, 0, 0], ["Si", "18h", 0.151, 0.849, 0.5686], ["O", "18g", 0.256, 0, 0.5], ["O", "18h", 0.0915, 0.9085, 0.0986], ["O", "18h", 0.112, 0.888, 0.6759]], "relaxed_in": "r²SCAN", "starting_structure": "a guess, made by putting other elements into another crystal's structure, and relaxing or resizing it with learned potentials"}, "ground_state": {"method": "r²SCAN", "program": "our DFT code", "energy_above_hull_meV_per_atom": 0, "magnetic_order": "none"}, "run_times": {"this_property": ["Our DFT code, r²SCAN single point with Bader charges (33 atoms, 108 k-points): 19 s on 16 vCPUs (Intel Xeon)."]}}